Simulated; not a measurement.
{"formula": "Ac2Ag2In", "space_group": "Cmmm", "property": "Bader charges", "method": {"name": "r²SCAN, with Bader's analysis of the density", "program": "our DFT code", "known_error": "In our tests on over 100 crystals, our DFT code's and VASP's mean charges of an element differed by 0.01 e in the median, and by about 0.3 e at most, in perchlorates, where our DFT code's match a calculation with all the electrons."}, "notes": ["A Bader charge is not an oxidation state: in a salt it's usually smaller, and in an alloy it also counts how the atoms share the space.", "Our own script averages the atoms' charges, and gives any maximum of the density on a bond between two like atoms of a non-metal or metalloid to those atoms.", "Electrons between the atoms, as in an electride, count as an atom's unless the density has a maximum there.", "The values leave out spin–orbit coupling."], "values": {"mean_charges_e": {"Ac": 1.49, "Ag": -0.93, "In": -1.12}, "mean_basin_volumes_Å3": {"Ac": 28.6, "Ag": 27.0, "In": 37.0}}, "structure": {"cell": {"a": 4.778, "b": 15.484, "c": 4.007}, "sites": [["Ac", "4i", 0, 0.1229, 0], ["Ag", "4j", 0, 0.3004, 0.5], ["In", "2c", 0.5, 0, 0.5]], "relaxed_in": "r²SCAN", "starting_structure": "a guess, made by putting other elements into another crystal's structure, and relaxing or resizing it with learned potentials"}, "ground_state": {"method": "r²SCAN", "program": "our DFT code", "energy_above_hull_meV_per_atom": 15, "magnetic_order": "none"}, "run_times": {"this_property": ["Our DFT code, r²SCAN single point with Bader charges (5 atoms, 576 k-points): 29 s on 4 vCPUs (Intel Xeon)."]}}